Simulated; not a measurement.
{"material": "R-3m BaGeF₆(11-20) on P-4m2 AlInP₂(100) [zincblende (110)]", "family": "junctions of semiconductors and insulators", "design": {"substrate": "AlInP2", "film": "BaGeF6", "fit": 1}, "method": "One abrupt interface between two stoichiometric slabs in vacuum, at 0 K, with the film strained to the substrate. Indices are on the axes of each space group's standard setting. Each crystal was relaxed beforehand in r²SCAN+rVV10 in VASP. The learned potential PET-MAD ranked its faces and endings, and with D3 chose the arrangement, and but for magnetic metals and some other magnets set the film's thinning and inner displacements and each slab's far face, which DFT holds as they are. r²SCAN+rVV10 in our DFT code (PAW, 480 eV, dipole correction) relaxed up to 6 Å on each side of the interface, and the same atoms of each slab alone, for up to three pairs of endings. The values are those of the pair with the highest work of separation less the cost of its two cuts, which is the potential's less what the bare slabs gain in DFT. Band edges are those of the unstrained bulk crystals in HSE06, plus any spin–orbit shift from r²SCAN in VASP, lined up by the atoms' potentials in each slab's middle, and followed to the interface along any field there.", "check_against_measurements": {"summary": "The valence offsets were compared with published measurements on 103 pairs, whatever face was measured, and the conduction offsets on 40, many of them derived from measured gaps. They were 0.91 and 0.93 eV off (root mean square). Half of the valence offsets were within 0.38 eV, but 19 missed by over 1 eV, and the worst by 3.9 eV. Sorted afterwards, those with a face that is said to be made neutral by a partly filled plane, or with a warning of a field, did no better than predicting no change, and those with a gap of over 6 eV were about 1.2 eV off. The work and the dipole are unchecked. About a fifth of the library was added after this comparison: most of its magnets, ordered alloys and semimetals, every crystal of over 24 atoms, and those with Pr, Nd or a noble gas.", "properties": {"valence offset": {"bar": "missed, with a mean error in a change of 0.92 eV, against a bar of 0.35 and 1.76 for predicting no change", "least_change_taken_as_resolved": "0.95 eV"}, "conduction offset": {"bar": "missed, with a mean error in a change of 0.70 eV, against a bar of 0.35 and 1.42 for predicting no change", "least_change_taken_as_resolved": "0.95 eV"}}}, "warnings": ["Under this face, AlInP₂'s ordered cell has planes with unlike shares of In and Al, where a random alloy's are alike. So its bare levels and the values belong to this ordering and ending, and needn't be the alloy's.", "AlInP₂ is a small ordered cell, which stands for a crystal whose mixed atoms are usually disordered. Its gap and band edges may differ from a random one's by a few tenths of an eV.", "Nothing tests how far the two crystals would react in time, or whether this interface could be grown. Other faces, endings or oxygen contents can give very different values."], "substrate": {"formula": "AlInP2", "space_group": "P-4m2", "lattice_lengths_A": [4.0, 4.0, 5.688], "face": "(100)", "cells_in_the_ending": 1, "outer_planes_before_relaxing": "InP, AlP at 2.0 Å", "on_the_relaxed_bare_face": "each element's outermost atom lies at a depth of 0.0 Å for P, 0.6 Å for In and 2.1 Å for Al", "hse06_gap_eV": 2.19, "r2scan_rvv10_gap_without_spin_orbit_coupling_eV": 1.84, "spin_orbit_coupling_included": true, "bare_ionisation_energy_eV": 5.78, "bare_electron_affinity_eV": 3.59}, "film": {"formula": "BaGeF6", "space_group": "R-3m", "lattice_lengths_A": [7.271, 7.271, 7.058], "face": "(11-20)", "cells_in_the_ending": 1, "outer_planes_before_relaxing": "F₂, BaGeF₂ at 1.3 Å, F₂ at 2.5 Å", "on_the_relaxed_bare_face": "each element's outermost atom lies at a depth of 0.0 Å for F, 1.2 Å for Ge and 1.4 Å for Ba", "note": "The lattice lengths are the unstrained crystal's, and the bare levels the strained film's.", "hse06_gap_eV": 8.56, "r2scan_rvv10_gap_without_spin_orbit_coupling_eV": 7.0, "spin_orbit_coupling_included": true, "bare_ionisation_energy_eV": 10.81, "bare_electron_affinity_eV": 2.25}, "fit": "4 cells of BaGeF₆(11-20) on 5 of AlInP₂(100), with [0001] along [011], in 113.7 Å² and 260 atoms; the film is strained by −1.4% and −2.6% in the plane and +1.6% along its normal", "values": {"valence_offset_eV": -5.23, "conduction_offset_eV": 1.14, "work_of_separation_J_per_m2": 0.22, "shortest_distance_across_A": 2.6, "interface_dipole_eV": -0.2, "alignment": "straddling (type I), with the lower conduction edge in AlInP₂ and the higher valence edge in AlInP₂"}, "standard_errors": {"valence_offset_eV": 0.36, "conduction_offset_eV": 0.36, "interface_dipole_eV": 0.44, "shortest_distance_across_A": 0.35}, "definitions": {"valence_offset_eV": "The film's valence edge less the substrate's.", "conduction_offset_eV": "The film's conduction edge less the substrate's.", "work_of_separation_J_per_m2": "The energy to part the interface into two relaxed slabs, with the film still strained.", "shortest_distance_across_A": "The shortest distance between an atom of the substrate and one of the film.", "interface_dipole_eV": "How far joining raises the film's levels against the substrate's, from where a common vacuum level puts them.", "standard_errors": "Rough allowances for tied endings, a field in a slab, charge in r²SCAN's bands or a semimetal's gap on the k-mesh. They aren't statistical, and leave out the method's own error."}, "search": ["the learned potential PET-MAD, with D3's dispersion, relaxed 32 placings of 2 pairs of endings, and has a work of separation of 0.30 J/m² for this one", "AlInP₂ ends, before relaxing and in one cell of its face, in InP, AlP at 2.0 Å", "BaGeF₆ ends, before relaxing and in one cell of its face, in F₂, BaGeF₂ at 1.3 Å, F₂ at 2.5 Å", "AlInP₂'s indices are on its ordered cell's axes, and its (100) is the (110) face of its parent zincblende"], "other_endings": ["in the same DFT with AlInP₂ ending in AlP, InP at 2.0 Å, which ranks 0.00 J/m² behind: valence offset −5.94 eV, conduction offset +0.42 eV, dipole −1.08 eV and work of separation 0.21 J/m², with a bare ionisation energy of 5.94 eV for AlInP₂ and F–Al nearest across (its joined cell's furthest atom, of F, moved 1.80 Å; less sure, for a rearranged joined cell)", "another pair of endings ties with the first, in this ranking or in the potential's alone, so its values could have come first"], "bonding": "shortest distance across 2.60 Å (F–In, the film's atom first); contacts within 1.17 times their covalent radii and 0.7 Å of both atoms' shortest: Ba–P 0.9 per nm² at 3.71 Å", "structure": {"cell_A": [[4.0, 5.688, 0.0], [-11.999, 11.376, 0.0], [0.0, 0.0, 51.2]], "symbols": "Al P In P Al P In P Al P In P Al P In P Al P In P Al P In P Al P In P Al P In P Al P In P Al P In P Al P In P Al P In P Al P In P Al P In P Al P In P Al P In P Al P In P Al P In P Al P In P Al P In P Al P In P Al P In P Al P In P Al P In P Al P In P F F Ba Ge F F F F F F Ba Ge F F F F F F Ba Ge F F F F F F Ba Ge F F F F F F Ba Ge F F F F F F Ba Ge F F F F F F Ba Ge F F F F F F Ba Ge F F F F F F Ba Ge F F F F F F Ba Ge F F F F F F Ba Ge F F F F F F Ba Ge F F F F F F Ba Ge F F F F F F Ba Ge F F F F F F Ba Ge F F F F F F Ba Ge F F F F F F Ba Ge F F F F F F Ba Ge F F F F F F Ba Ge F F F F F F Ba Ge F F F F", "substrate_atoms": 100, "positions_from_the_learned_potential_A": [[-6.0, 13.85, 7.18], [-8.0, 12.82, 6.5], [-8.0, 11.4, 8.63], [-10.0, 9.85, 8.8], [-6.0, 14.2, 10.77], [-8.0, 12.9, 10.72], [-8.0, 11.38, 12.75], [-10.0, 9.83, 12.75], [-6.0, 14.22, 14.75], [-8.0, 12.93, 14.75], [-8.0, 11.38, 16.75], [-10.0, 9.83, 16.75], [-6.0, 14.22, 18.75], [-8.0, 12.93, 18.75], [-8.0, 11.36, 20.73], [-10.01, 9.8, 20.72], [-6.01, 14.17, 22.72], [-8.01, 12.89, 22.76], [-8.02, 10.92, 24.34], [-10.03, 9.57, 24.77], [-2.0, 8.16, 7.18], [-4.0, 7.14, 6.5], [-4.0, 5.71, 8.63], [-2.0, 9.85, 8.8], [-2.0, 8.52, 10.77], [-4.0, 7.21, 10.72], [-4.0, 5.69, 12.75], [-2.0, 9.83, 12.75], [-2.0, 8.53, 14.75], [-4.0, 7.24, 14.75], [-4.0, 5.69, 16.75], [-2.0, 9.83, 16.75], [-2.0, 8.53, 18.75], [-4.0, 7.24, 18.75], [-3.99, 5.68, 20.73], [-1.99, 9.8, 20.72], [-1.99, 8.54, 22.75], [-3.99, 7.25, 22.74], [-4.02, 5.27, 24.27], [-2.02, 9.66, 24.77], [-6.0, 8.16, 7.18], [-4.0, 12.82, 6.5], [-4.0, 11.4, 8.63], [-6.0, 9.85, 8.8], [-6.0, 8.52, 10.77], [-4.0, 12.9, 10.72], [-4.0, 11.38, 12.75], [-6.0, 9.83, 12.75], [-6.0, 8.53, 14.75], [-4.0, 12.93, 14.75], [-4.0, 11.38, 16.75], [-6.0, 9.83, 16.75], [-6.0, 8.53, 18.75], [-4.0, 12.93, 18.75], [-3.98, 11.38, 20.78], [-5.98, 9.81, 20.75], [-5.96, 8.56, 22.81], [-3.97, 12.95, 22.78], [-3.97, 11.18, 24.59], [-5.94, 9.69, 24.88], [-10.0, 13.85, 7.18], [-0.0, 1.45, 6.5], [0.0, 0.02, 8.63], [2.0, 4.16, 8.8], [-10.0, 14.2, 10.77], [0.0, 1.53, 10.72], [0.0, 0.0, 12.75], [2.0, 4.14, 12.75], [2.0, 2.84, 14.75], [-0.0, 1.55, 14.75], [0.0, 0.0, 16.75], [2.0, 4.14, 16.75], [2.0, 2.84, 18.75], [-0.0, 1.55, 18.75], [3.99, 5.69, 20.73], [1.99, 4.12, 20.75], [-9.98, 14.25, 22.81], [0.01, 1.59, 22.74], [-7.97, 16.69, 24.28], [2.06, 3.99, 24.87], [-2.0, 2.47, 7.18], [-0.0, 7.14, 6.5], [0.0, 5.71, 8.63], [-2.0, 4.16, 8.8], [-2.0, 2.83, 10.77], [0.0, 7.21, 10.72], [-0.0, 5.69, 12.75], [-2.0, 4.14, 12.75], [-2.0, 2.84, 14.75], [-0.0, 7.24, 14.75], [-0.0, 5.69, 16.75], [-2.0, 4.14, 16.75], [-2.0, 2.84, 18.75], [-0.0, 7.24, 18.75], [-0.01, 5.69, 20.79], [-2.01, 4.1, 20.76], [-2.03, 2.82, 22.82], [-0.02, 7.19, 22.84], [-0.01, 5.35, 24.64], [-2.05, 3.94, 24.89], [-1.86, 10.37, 44.7], [-2.13, 7.75, 44.65], [-6.03, 10.5, 43.3], [-2.03, 9.08, 43.48], [-3.84, 9.1, 43.51], [-0.22, 9.07, 43.41], [-2.13, 7.85, 42.15], [-2.0, 10.36, 42.19], [-4.96, 9.63, 40.93], [0.95, 8.49, 40.91], [-3.03, 11.21, 39.72], [-5.02, 8.36, 39.65], [-0.81, 9.75, 39.7], [-3.23, 8.4, 39.65], [0.91, 8.51, 38.4], [-4.98, 9.65, 38.4], [-1.98, 10.35, 37.24], [-2.09, 7.79, 37.24], [-6.04, 10.5, 35.97], [-2.04, 9.07, 35.97], [-3.82, 9.01, 35.98], [-0.25, 9.14, 35.97], [-2.09, 7.79, 34.71], [-1.98, 10.36, 34.71], [-4.98, 9.64, 33.55], [0.91, 8.5, 33.54], [-3.03, 11.2, 32.33], [-5.04, 8.37, 32.3], [-0.8, 9.75, 32.28], [-3.25, 8.39, 32.28], [0.94, 8.5, 31.04], [-4.98, 9.66, 31.04], [-1.96, 10.3, 29.95], [-2.1, 7.81, 29.9], [-4.04, 6.24, 28.78], [-2.04, 9.08, 28.62], [-3.86, 9.06, 28.59], [-0.23, 9.1, 28.56], [-2.13, 7.76, 27.42], [-1.98, 10.48, 27.51], [-7.86, 8.95, 44.7], [-4.13, 12.02, 44.65], [-8.03, 14.77, 43.3], [-8.03, 7.66, 43.48], [-5.84, 13.36, 43.51], [-6.22, 7.65, 43.41], [-4.13, 12.12, 42.15], [-8.0, 8.94, 42.19], [-6.96, 13.9, 40.93], [-5.05, 7.07, 40.91], [-9.03, 9.79, 39.72], [-7.02, 12.63, 39.65], [-6.81, 8.33, 39.7], [-5.23, 12.67, 39.65], [-5.09, 7.08, 38.4], [-6.98, 13.91, 38.4], [-7.98, 8.93, 37.24], [-4.09, 12.06, 37.24], [-8.04, 14.76, 35.97], [-8.03, 7.65, 35.97], [-5.82, 13.28, 35.98], [-6.25, 7.72, 35.97], [-4.09, 12.06, 34.71], [-7.98, 8.94, 34.71], [-6.98, 13.91, 33.55], [-5.09, 7.08, 33.54], [-9.04, 9.78, 32.31], [-7.03, 12.62, 32.29], [-6.82, 8.34, 32.25], [-5.23, 12.65, 32.23], [-5.11, 7.1, 31.03], [-6.96, 13.88, 31.0], [-8.05, 8.72, 29.62], [-4.05, 11.9, 29.33], [-6.11, 10.39, 28.68], [-4.05, 13.29, 28.2], [-5.86, 13.2, 28.18], [-6.24, 7.61, 28.22], [-4.1, 12.13, 26.76], [-7.97, 9.02, 27.15], [-9.86, 13.21, 44.7], [-10.13, 10.6, 44.65], [-2.03, 1.97, 43.3], [-10.03, 11.93, 43.48], [0.16, 0.56, 43.51], [-8.22, 11.91, 43.41], [-10.13, 10.7, 42.15], [-10.0, 13.21, 42.19], [-0.96, 1.1, 40.93], [-7.05, 11.34, 40.91], [0.97, 2.68, 39.72], [2.98, 5.52, 39.65], [-8.81, 12.6, 39.7], [-11.23, 11.25, 39.65], [-7.09, 11.35, 38.4], [-0.98, 1.11, 38.4], [-9.98, 13.2, 37.24], [-10.09, 10.63, 37.24], [-2.04, 1.97, 35.97], [-10.03, 11.92, 35.97], [0.18, 0.48, 35.98], [-8.25, 11.98, 35.97], [-10.09, 10.64, 34.71], [-9.98, 13.2, 34.71], [-0.98, 1.11, 33.55], [-7.09, 11.35, 33.54], [0.98, 2.69, 32.32], [2.98, 5.52, 32.29], [-8.82, 12.6, 32.24], [-11.23, 11.25, 32.31], [-7.08, 11.3, 31.04], [-0.95, 1.12, 31.02], [-10.06, 13.29, 29.77], [-10.16, 10.74, 29.9], [-8.01, 14.76, 28.64], [-10.04, 11.95, 28.56], [0.15, 0.58, 28.43], [-8.22, 11.93, 28.66], [-10.09, 10.58, 27.44], [-9.82, 13.15, 27.27], [0.14, 6.1, 44.7], [-0.13, 3.49, 44.65], [-4.03, 6.24, 43.3], [-0.03, 4.82, 43.48], [-1.84, 4.83, 43.51], [1.78, 4.8, 43.41], [-0.13, 3.59, 42.15], [0.0, 6.1, 42.19], [-2.96, 5.37, 40.93], [2.95, 4.23, 40.91], [-1.03, 6.94, 39.72], [-3.02, 4.1, 39.65], [1.18, 5.49, 39.7], [-1.23, 4.14, 39.65], [2.91, 4.24, 38.4], [-2.98, 5.38, 38.4], [0.02, 6.09, 37.24], [-0.09, 3.52, 37.24], [-4.04, 6.23, 35.97], [-0.04, 4.81, 35.97], [-1.82, 4.75, 35.98], [1.75, 4.87, 35.97], [-0.09, 3.53, 34.71], [0.02, 6.09, 34.71], [-2.98, 5.38, 33.55], [2.91, 4.24, 33.54], [-1.03, 6.95, 32.33], [-3.02, 4.09, 32.31], [1.19, 5.5, 32.21], [-1.23, 4.14, 32.28], [2.96, 4.25, 31.02], [-2.95, 5.37, 31.03], [-0.03, 6.25, 29.47], [-0.12, 3.74, 29.78], [-1.99, 2.06, 28.66], [-0.01, 4.85, 28.36], [-1.82, 4.86, 28.28], [1.8, 4.91, 28.41], [-0.03, 3.43, 27.31], [0.12, 6.0, 26.92]], "relaxed_positions_A": [[-6.0, 13.85, 7.18], [-8.0, 12.82, 6.5], [-8.0, 11.4, 8.63], [-10.0, 9.85, 8.8], [-6.0, 14.2, 10.77], [-8.0, 12.9, 10.72], [-8.0, 11.38, 12.75], [-10.0, 9.83, 12.75], [-6.0, 14.22, 14.75], [-8.0, 12.93, 14.75], [-8.0, 11.38, 16.75], [-10.0, 9.83, 16.75], [-6.0, 14.22, 18.75], [-8.0, 12.93, 18.75], [-8.0, 11.36, 20.73], [-10.01, 9.81, 20.73], [-6.01, 14.19, 22.73], [-8.01, 12.89, 22.77], [-8.03, 10.96, 24.37], [-10.04, 9.58, 24.79], [-2.0, 8.16, 7.18], [-4.0, 7.14, 6.5], [-4.0, 5.71, 8.63], [-2.0, 9.85, 8.8], [-2.0, 8.52, 10.77], [-4.0, 7.21, 10.72], [-4.0, 5.69, 12.75], [-2.0, 9.83, 12.75], [-2.0, 8.53, 14.75], [-4.0, 7.24, 14.75], [-4.0, 5.69, 16.75], [-2.0, 9.83, 16.75], [-2.0, 8.53, 18.75], [-4.0, 7.24, 18.75], [-3.99, 5.69, 20.73], [-1.99, 9.82, 20.73], [-1.98, 8.55, 22.75], [-3.98, 7.27, 22.75], [-4.0, 5.31, 24.28], [-2.0, 9.66, 24.79], [-6.0, 8.16, 7.18], [-4.0, 12.82, 6.5], [-4.0, 11.4, 8.63], [-6.0, 9.85, 8.8], [-6.0, 8.52, 10.77], [-4.0, 12.9, 10.72], [-4.0, 11.38, 12.75], [-6.0, 9.83, 12.75], [-6.0, 8.53, 14.75], [-4.0, 12.93, 14.75], [-4.0, 11.38, 16.75], [-6.0, 9.83, 16.75], [-6.0, 8.53, 18.75], [-4.0, 12.93, 18.75], [-3.98, 11.38, 20.76], [-5.99, 9.82, 20.77], [-5.97, 8.57, 22.84], [-3.97, 12.95, 22.78], [-3.96, 11.13, 24.51], [-5.96, 9.7, 24.93], [-10.0, 13.85, 7.18], [-0.0, 1.45, 6.5], [0.0, 0.02, 8.63], [2.0, 4.16, 8.8], [-10.0, 14.2, 10.77], [0.0, 1.53, 10.72], [0.0, 0.0, 12.75], [2.0, 4.14, 12.75], [2.0, 2.84, 14.75], [0.0, 1.55, 14.75], [0.0, 0.0, 16.75], [2.0, 4.14, 16.75], [2.0, 2.84, 18.75], [0.0, 1.55, 18.75], [4.0, 5.7, 20.74], [2.0, 4.13, 20.76], [-9.97, 14.26, 22.82], [0.02, 1.61, 22.75], [-7.96, 16.72, 24.28], [2.07, 4.01, 24.91], [-2.0, 2.47, 7.18], [-0.0, 7.14, 6.5], [0.0, 5.71, 8.63], [-2.0, 4.16, 8.8], [-2.0, 2.83, 10.77], [0.0, 7.21, 10.72], [0.0, 5.69, 12.75], [-2.0, 4.14, 12.75], [-2.0, 2.84, 14.75], [0.0, 7.24, 14.75], [0.0, 5.69, 16.75], [-2.0, 4.14, 16.75], [-2.0, 2.84, 18.75], [0.0, 7.24, 18.75], [-0.0, 5.69, 20.77], [-2.01, 4.11, 20.78], [-2.02, 2.85, 22.84], [-0.0, 7.2, 22.84], [0.0, 5.35, 24.58], [-2.04, 3.95, 24.94], [-1.87, 10.37, 44.68], [-2.14, 7.76, 44.64], [-6.04, 10.51, 43.29], [-2.04, 9.09, 43.47], [-3.85, 9.1, 43.49], [-0.23, 9.07, 43.4], [-2.14, 7.85, 42.14], [-2.01, 10.37, 42.18], [-4.97, 9.64, 40.91], [0.94, 8.49, 40.89], [-3.04, 11.21, 39.71], [-5.03, 8.37, 39.64], [-0.83, 9.76, 39.69], [-3.24, 8.4, 39.64], [0.89, 8.51, 38.39], [-4.99, 9.65, 38.39], [-1.99, 10.36, 37.23], [-2.1, 7.79, 37.23], [-6.05, 10.5, 35.96], [-2.05, 9.08, 35.96], [-3.83, 9.02, 35.96], [-0.26, 9.14, 35.96], [-2.11, 7.8, 34.69], [-1.99, 10.36, 34.7], [-4.99, 9.65, 33.53], [0.9, 8.5, 33.53], [-3.05, 11.2, 32.26], [-5.05, 8.37, 32.28], [-0.82, 9.75, 32.29], [-3.26, 8.39, 32.28], [0.93, 8.5, 31.02], [-5.0, 9.65, 31.02], [-1.97, 10.29, 29.96], [-2.11, 7.8, 29.91], [-4.04, 6.24, 28.71], [-2.06, 9.08, 28.62], [-3.87, 9.05, 28.63], [-0.24, 9.11, 28.57], [-2.14, 7.77, 27.42], [-2.01, 10.49, 27.55], [-7.87, 8.95, 44.68], [-4.14, 12.02, 44.64], [-8.04, 14.77, 43.29], [-8.04, 7.66, 43.47], [-5.85, 13.36, 43.49], [-6.23, 7.65, 43.4], [-4.14, 12.12, 42.14], [-8.01, 8.94, 42.18], [-6.97, 13.9, 40.91], [-5.06, 7.07, 40.89], [-9.04, 9.79, 39.71], [-7.03, 12.63, 39.64], [-6.83, 8.33, 39.69], [-5.24, 12.67, 39.64], [-5.11, 7.09, 38.39], [-6.99, 13.91, 38.39], [-7.99, 8.93, 37.23], [-4.1, 12.06, 37.23], [-8.05, 14.77, 35.96], [-8.05, 7.66, 35.96], [-5.83, 13.28, 35.96], [-6.26, 7.72, 35.96], [-4.11, 12.06, 34.69], [-7.99, 8.94, 34.7], [-6.99, 13.91, 33.53], [-5.1, 7.08, 33.53], [-9.04, 9.78, 32.24], [-7.04, 12.62, 32.27], [-6.83, 8.33, 32.27], [-5.24, 12.66, 32.24], [-5.1, 7.09, 31.02], [-6.99, 13.89, 31.0], [-8.04, 8.79, 29.73], [-4.09, 11.94, 29.56], [-6.09, 10.41, 28.57], [-4.08, 13.28, 28.35], [-5.89, 13.24, 28.38], [-6.26, 7.6, 28.37], [-4.18, 12.06, 27.02], [-8.0, 8.97, 27.26], [-9.87, 13.22, 44.68], [-10.14, 10.6, 44.64], [-2.04, 1.97, 43.29], [-10.04, 11.93, 43.47], [0.15, 0.57, 43.49], [-8.23, 11.92, 43.4], [-10.14, 10.7, 42.14], [-10.01, 13.21, 42.18], [-0.97, 1.11, 40.91], [-7.06, 11.34, 40.89], [0.96, 2.68, 39.71], [2.97, 5.52, 39.64], [-8.83, 12.6, 39.69], [-11.24, 11.25, 39.64], [-7.11, 11.35, 38.39], [-0.99, 1.12, 38.39], [-9.99, 13.2, 37.23], [-10.1, 10.64, 37.23], [-2.05, 1.97, 35.96], [-10.05, 11.92, 35.96], [0.17, 0.48, 35.96], [-8.26, 11.99, 35.96], [-10.11, 10.64, 34.69], [-9.99, 13.2, 34.7], [-0.99, 1.11, 33.53], [-7.1, 11.35, 33.53], [0.97, 2.69, 32.25], [2.98, 5.52, 32.27], [-8.83, 12.6, 32.24], [-11.24, 11.25, 32.31], [-7.08, 11.32, 31.03], [-0.96, 1.12, 31.01], [-10.05, 13.29, 29.78], [-10.18, 10.75, 29.93], [-8.03, 14.77, 28.57], [-10.04, 11.94, 28.58], [0.14, 0.58, 28.46], [-8.23, 11.93, 28.69], [-10.09, 10.56, 27.48], [-9.83, 13.13, 27.28], [0.13, 6.1, 44.68], [-0.14, 3.49, 44.64], [-4.04, 6.24, 43.29], [-0.04, 4.82, 43.47], [-1.85, 4.83, 43.49], [1.77, 4.8, 43.4], [-0.14, 3.59, 42.14], [-0.01, 6.1, 42.18], [-2.97, 5.37, 40.91], [2.94, 4.23, 40.89], [-1.04, 6.95, 39.71], [-3.03, 4.1, 39.64], [1.17, 5.49, 39.69], [-1.24, 4.14, 39.64], [2.89, 4.24, 38.39], [-2.99, 5.38, 38.39], [0.01, 6.09, 37.23], [-0.1, 3.53, 37.23], [-4.05, 6.23, 35.96], [-0.05, 4.81, 35.96], [-1.83, 4.75, 35.96], [1.74, 4.88, 35.96], [-0.11, 3.53, 34.69], [0.01, 6.09, 34.7], [-2.99, 5.38, 33.53], [2.9, 4.24, 33.53], [-1.03, 6.95, 32.26], [-3.03, 4.1, 32.28], [1.18, 5.5, 32.22], [-1.24, 4.14, 32.3], [2.96, 4.24, 31.02], [-2.98, 5.38, 31.02], [-0.01, 6.22, 29.63], [-0.13, 3.7, 29.85], [-2.01, 2.05, 28.57], [-0.0, 4.86, 28.46], [-1.81, 4.86, 28.38], [1.8, 4.9, 28.55], [-0.02, 3.44, 27.39], [0.14, 6.03, 27.09]], "largest_force_eV_per_A": 0.139}, "notes_on_the_results": {"warnings": ["In the slab of BaGeF₆, the elements' potentials have shifted from the bulk's by amounts that differ by 0.27 eV, and their mean places its edges."]}, "run_times": ["structure search with the learned potential PET-MAD and D3 (260 atoms): 1,342 s on 16 vCPUs (AMD EPYC).", "r²SCAN+rVV10 potentials and edges of a bulk crystal in our DFT code, 2 runs (4 to 8 atoms): 5 s each on 16 vCPUs (AMD EPYC).", "HSE06 band edges of a bulk crystal in our DFT code, 2 runs (4 to 8 atoms): 7 to 10 s each on 16 vCPUs (AMD EPYC, Intel Xeon).", "r²SCAN+rVV10 relaxation of a slab in our DFT code, 5 runs (100 to 260 atoms): 52 to 3,041 s each on 16 vCPUs (Intel Xeon).", "r²SCAN+rVV10 single point of a slab in our DFT code, 2 runs (260 atoms): 187 to 198 s each on 60 vCPUs (Intel Xeon).", "r²SCAN+rVV10 single point of a slab in our DFT code, 3 runs (100 to 160 atoms): 63 to 285 s each on 16 vCPUs (AMD EPYC, Intel Xeon)."]}